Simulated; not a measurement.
{"formula": "Ba2BiCmO6", "space_group": "P2_1/c", "property": "Bader charges", "method": {"name": "r²SCAN, with Bader's analysis of the density", "program": "our DFT code", "known_error": "In our tests on over 100 crystals, our DFT code's and VASP's mean charges of an element differed by 0.01 e in the median, and by about 0.3 e at most, in perchlorates, where our DFT code's match a calculation with all the electrons."}, "notes": ["A Bader charge is not an oxidation state: in a salt it's usually smaller, and in an alloy it also counts how the atoms share the space.", "Our own script averages the atoms' charges, and gives any maximum of the density on a bond between two like atoms of a non-metal or metalloid to those atoms.", "The values leave out spin–orbit coupling.", "The remaining notes are on the crystal's structure and ground state.", "Nearly all the compounds of Cm from which the hull is built are copies of like elements' compounds, so a missing competing phase is likelier than usual.", "The ground state's band edges weren't searched for again with spin–orbit coupling, so its gap with that may be too wide. The ground state's two gaps alone don't show whether spin–orbit coupling has inverted the bands.", "With spin–orbit coupling a gap in r²SCAN is usually too narrow, unless the bands are inverted, so it needn't be nearer the real one than the gap without.", "r²SCAN can choose the wrong magnetic order, or give one to a crystal that really has none."], "structure": {"cell": {"a": 6.189, "b": 6.148, "c": 10.637, "beta": 125.28}, "sites": [["Ba", "4e", 0.2435, 0.0096, 0.7488], ["Bi", "2a", 0, 0, 0], ["Cm", "2d", 0.5, 0, 0.5], ["O", "4e", 0.1895, 0.2453, 0.464], ["O", "4e", 0.2155, 0.7285, 0.4641], ["O", "4e", 0.3058, 0.006, 0.2392]], "relaxed_in": "r²SCAN", "starting_structure": "a guess, made by putting other elements into another crystal's structure, with its cell estimated from like compounds, by learned potentials and a fit to DFT's volumes"}, "values": {"mean_charges_e": {"Ba": 1.59, "Bi": 2.53, "Cm": 2.1, "O": -1.3}, "mean_basin_volumes_Å3": {"Ba": 23.9, "Bi": 12.5, "Cm": 16.4, "O": 14.7}}, "ground_state": {"method": "r²SCAN", "program": "our DFT code", "energy_above_hull_meV_per_atom": 0, "magnetic_order": "antiferromagnetic"}, "notes_on_the_results": {"notes": ["The remaining notes are on the crystal's structure and ground state.", "At its size, the gap in r²SCAN is typically 20 to 40% too narrow, by our tests, and can be under half the real one."]}, "run_times": {"this_property": ["Our DFT code, r²SCAN single point with Bader charges (40 atoms, 54 k-points, spin-polarised): 2.2 min on 16 vCPUs (Intel Xeon)."]}}